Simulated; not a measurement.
{"material": "Fm-3m MgSe(100) on I-42d AgAlSe₂(101)", "family": "junctions of semiconductors and insulators", "design": {"substrate": "AgAlSe2", "film": "MgSe", "fit": 1}, "method": "One abrupt interface between two stoichiometric slabs in vacuum, at 0 K, with the film strained to the substrate. Indices are on the axes of each space group's standard setting. Each crystal was relaxed beforehand in r²SCAN+rVV10 in VASP. The learned potential PET-MAD ranked its faces and endings, and with D3 chose the arrangement, and but for magnetic metals and some other magnets set the film's thinning and inner displacements and each slab's far face, which DFT holds as they are. r²SCAN+rVV10 in our DFT code (PAW, 480 eV, dipole correction) relaxed up to 6 Å on each side of the interface, and the same atoms of each slab alone, for up to three pairs of endings. The values are those of the pair with the highest work of separation less the cost of its two cuts, which is the potential's less what the bare slabs gain in DFT. Band edges are those of the unstrained bulk crystals in HSE06, plus any spin–orbit shift from r²SCAN in VASP, lined up by the atoms' potentials in each slab's middle, and followed to the interface along any field there.", "check_against_measurements": {"summary": "The valence offsets were compared with published measurements on 103 pairs, whatever face was measured, and the conduction offsets on 40, many of them derived from measured gaps. They were 0.91 and 0.93 eV off (root mean square). Half of the valence offsets were within 0.38 eV, but 19 missed by over 1 eV, and the worst by 3.9 eV. Sorted afterwards, those with a face that is said to be made neutral by a partly filled plane, or with a warning of a field, did no better than predicting no change, and those with a gap of over 6 eV were about 1.2 eV off. The work and the dipole are unchecked. About a fifth of the library was added after this comparison: most of its magnets, ordered alloys and semimetals, every crystal of over 24 atoms, and those with Pr, Nd or a noble gas.", "properties": {"valence offset": {"bar": "missed, with a mean error in a change of 0.92 eV, against a bar of 0.35 and 1.76 for predicting no change", "least_change_taken_as_resolved": "0.95 eV"}, "conduction offset": {"bar": "missed, with a mean error in a change of 0.70 eV, against a bar of 0.35 and 1.42 for predicting no change", "least_change_taken_as_resolved": "0.95 eV"}}}, "known_limit": "Our DFT code often warns that a k-mesh, which is shifted off Γ, lacks the crystal's symmetry. For 107 bulk crystals with that warning, the HSE06 gaps were within 0.1 eV of VASP's. Its effect on the slabs is untested.", "warnings": ["Nothing tests how far the two crystals would react in time, or whether this interface could be grown. Other faces, endings or oxygen contents can give very different values."], "substrate": {"formula": "AgAlSe2", "space_group": "I-42d", "lattice_lengths_A": [5.976, 5.976, 10.875], "face": "(101)", "cells_in_the_ending": 1, "outer_planes_before_relaxing": "Se, Al at 0.5 Å, Se at 1.1 Å, Al at 1.8 Å", "on_the_relaxed_bare_face": "each element's outermost atom lies at a depth of 0.0 Å for Se, 1.1 Å for Al and 2.9 Å for Ag", "hse06_gap_eV": 2.31, "r2scan_rvv10_gap_without_spin_orbit_coupling_eV": 1.78, "spin_orbit_coupling_included": true, "bare_ionisation_energy_eV": 6.39, "bare_electron_affinity_eV": 4.08}, "film": {"formula": "MgSe", "space_group": "Fm-3m", "lattice_lengths_A": [5.451, 5.451, 5.451], "face": "(100)", "cells_in_the_ending": 1, "outer_planes_before_relaxing": "MgSe, MgSe at 2.7 Å", "on_the_relaxed_bare_face": "each element's outermost atom lies at a depth of 0.0 Å for Se and 0.2 Å for Mg", "note": "The lattice lengths are the unstrained crystal's, and the bare levels the strained film's.", "hse06_gap_eV": 2.54, "r2scan_rvv10_gap_without_spin_orbit_coupling_eV": 2.47, "spin_orbit_coupling_included": true, "bare_ionisation_energy_eV": 5.5, "bare_electron_affinity_eV": 2.96}, "fit": "10 cells of MgSe(100) on 4 of AgAlSe₂(101), with [021] along [010], in 148.3 Å² and 268 atoms; the film is strained by +1.8% and −1.9% in the plane and +0.2% along its normal", "values": {"valence_offset_eV": 0.1, "conduction_offset_eV": 0.32, "work_of_separation_J_per_m2": 0.33, "shortest_distance_across_A": 2.46, "interface_dipole_eV": -0.8, "alignment": "between types I and II, as the two valence edges are nearly level"}, "standard_errors": {"interface_dipole_eV": 0.11, "shortest_distance_across_A": 0.1}, "definitions": {"valence_offset_eV": "The film's valence edge less the substrate's.", "conduction_offset_eV": "The film's conduction edge less the substrate's.", "work_of_separation_J_per_m2": "The energy to part the interface into two relaxed slabs, with the film still strained.", "shortest_distance_across_A": "The shortest distance between an atom of the substrate and one of the film.", "interface_dipole_eV": "How far joining raises the film's levels against the substrate's, from where a common vacuum level puts them.", "standard_errors": "Rough allowances for tied endings, a field in a slab, charge in r²SCAN's bands or a semimetal's gap on the k-mesh. They aren't statistical, and leave out the method's own error."}, "search": ["the learned potential PET-MAD, with D3's dispersion, relaxed 32 placings of 2 pairs of endings, and has a work of separation of 0.35 J/m² for this one", "AgAlSe₂ ends, before relaxing and in one cell of its face, in Se, Al at 0.5 Å, Se at 1.1 Å, Al at 1.8 Å", "MgSe ends, before relaxing and in one cell of its face, in MgSe, MgSe at 2.7 Å"], "other_endings": ["in the same DFT with AgAlSe₂ ending in Ag, Se at 0.7 Å, Ag at 1.3 Å, Se at 2.2 Å, which ranks 0.01 J/m² behind: valence offset +0.10 eV, conduction offset +0.32 eV, dipole −0.57 eV and work of separation 0.33 J/m², with a bare ionisation energy of 6.17 eV for AgAlSe₂ and Se–Ag nearest across (its joined cell's furthest atom, of Ag, moved 1.36 Å; less sure, for a rearranged joined cell)", "another pair of endings ties with the first, in this ranking or in the potential's alone, so its values could have come first"], "bonding": "shortest distance across 2.46 Å (Se–Al, the film's atom first); contacts within 1.17 times their covalent radii and 0.7 Å of both atoms' shortest: Se–Al 1.3 per nm² at 2.46–2.48 Å, Mg–Se 2.7 per nm² at 2.70–3.05 Å", "structure": {"cell_A": [[-11.952, 0.0, 0.0], [0.0, -12.409, 0.0], [0.0, 0.0, 51.84]], "symbols": "Ag Se Ag Se Al Se Al Se Ag Se Ag Se Al Se Al Se Ag Se Ag Se Al Se Al Se Ag Se Ag Se Al Se Al Se Ag Se Ag Se Al Se Al Se Ag Se Ag Se Al Se Al Se Ag Se Ag Se Al Se Al Se Ag Se Ag Se Al Se Al Se Ag Se Ag Se Al Se Al Se Ag Se Ag Se Al Se Al Se Ag Se Ag Se Al Se Al Se Ag Se Ag Se Al Se Al Se Ag Se Ag Se Al Se Al Se Ag Se Ag Se Al Se Al Se Ag Se Ag Se Al Se Al Se Ag Se Ag Se Al Se Al Se Mg Se Mg Se Mg Se Mg Se Mg Se Mg Se Mg Se Mg Se Mg Se Mg Se Mg Se Mg Se Mg Se Mg Se Mg Se Mg Se Mg Se Mg Se Mg Se Mg Se Mg Se Mg Se Mg Se Mg Se Mg Se Mg Se Mg Se Mg Se Mg Se Mg Se Mg Se Mg Se Mg Se Mg Se Mg Se Mg Se Mg Se Mg Se Mg Se Mg Se Mg Se Mg Se Mg Se Mg Se Mg Se Mg Se Mg Se Mg Se Mg Se Mg Se Mg Se Mg Se Mg Se Mg Se Mg Se Mg Se Mg Se Mg Se Mg Se Mg Se Mg Se Mg Se Mg Se Mg Se Mg Se Mg Se Mg Se Mg Se Mg Se Mg Se", "substrate_atoms": 128, "positions_from_the_learned_potential_A": [[-3.23, -4.77, 7.14], [-5.1, -3.29, 6.54], [-3.32, -2.01, 7.92], [-7.33, -5.78, 8.41], [-5.9, -3.82, 8.69], [-1.25, -1.96, 9.47], [-5.98, -0.02, 10.11], [-4.49, -4.43, 10.57], [-2.99, -2.43, 11.41], [-4.7, -0.52, 12.07], [-5.98, -4.81, 12.72], [-1.49, -2.8, 13.57], [-5.98, -0.99, 14.03], [-4.26, -5.28, 14.69], [-2.99, -3.37, 15.34], [-4.48, -1.57, 15.8], [-5.98, -5.76, 16.65], [-7.69, -3.85, 17.31], [-5.98, -1.93, 17.96], [-4.48, -6.12, 18.81], [-2.99, -4.32, 19.27], [-4.26, -2.41, 19.92], [-2.99, -0.5, 20.58], [-7.47, -4.89, 21.04], [-5.94, -2.91, 22.05], [-1.65, -0.91, 22.5], [-2.73, -5.55, 23.29], [-4.16, -3.4, 23.98], [-2.77, -1.47, 24.53], [-7.21, -5.82, 25.14], [-6.33, -3.7, 24.8], [-1.0, -1.87, 26.05], [-0.24, -10.97, 7.14], [-2.11, -9.49, 6.54], [-0.33, -8.21, 7.92], [-4.35, -11.98, 8.41], [-2.91, -10.03, 8.69], [-10.22, -8.16, 9.47], [-2.99, -6.22, 10.11], [-1.5, -10.63, 10.57], [0.0, -8.63, 11.41], [-1.71, -6.72, 12.07], [-2.99, -11.02, 12.72], [-10.46, -9.0, 13.57], [-2.99, -7.2, 14.03], [-1.28, -11.49, 14.69], [0.0, -9.58, 15.34], [-1.49, -7.77, 15.8], [-2.99, -11.96, 16.65], [-4.7, -10.05, 17.31], [-2.99, -8.14, 17.96], [-1.49, -12.33, 18.81], [-11.95, -10.52, 19.27], [-1.28, -8.61, 19.92], [0.0, -6.7, 20.58], [-4.48, -11.1, 21.04], [-2.86, -9.22, 22.05], [-10.75, -7.18, 22.55], [-11.7, -11.64, 23.28], [-1.29, -9.61, 24.15], [-0.01, -7.57, 24.61], [-4.24, -12.22, 25.4], [-3.43, -10.06, 25.01], [-10.03, -7.78, 25.92], [-9.21, -4.77, 7.14], [-11.07, -3.29, 6.54], [-9.3, -2.01, 7.92], [-1.36, -5.78, 8.41], [-11.87, -3.82, 8.69], [-7.23, -1.96, 9.47], [-11.95, -0.02, 10.11], [-10.47, -4.43, 10.57], [-8.96, -2.43, 11.41], [-10.68, -0.52, 12.07], [-0.0, -4.81, 12.72], [-7.47, -2.8, 13.57], [0.0, -0.99, 14.03], [-10.24, -5.28, 14.69], [-8.96, -3.37, 15.34], [-10.46, -1.57, 15.8], [0.0, -5.76, 16.65], [-1.71, -3.85, 17.31], [-0.0, -1.93, 17.96], [-10.46, -6.12, 18.81], [-8.96, -4.32, 19.27], [-10.24, -2.41, 19.92], [-8.96, -0.5, 20.58], [-1.49, -4.89, 21.04], [-0.0, -2.9, 21.91], [-7.69, -0.95, 22.55], [-8.92, -5.38, 23.19], [-10.4, -3.36, 23.97], [-9.09, -1.39, 24.5], [-1.37, -5.84, 25.51], [-11.84, -3.94, 25.81], [-7.48, -2.13, 26.06], [-6.22, -10.97, 7.14], [-8.08, -9.49, 6.54], [-6.31, -8.21, 7.92], [-10.32, -11.98, 8.41], [-8.88, -10.03, 8.69], [-4.24, -8.16, 9.47], [-8.96, -6.22, 10.11], [-7.48, -10.63, 10.57], [-5.98, -8.63, 11.41], [-7.69, -6.72, 12.07], [-8.96, -11.02, 12.72], [-4.48, -9.0, 13.57], [-8.96, -7.2, 14.03], [-7.25, -11.49, 14.69], [-5.98, -9.58, 15.34], [-7.47, -7.77, 15.8], [-8.96, -11.96, 16.65], [-10.68, -10.05, 17.31], [-8.96, -8.14, 17.96], [-7.47, -12.33, 18.81], [-5.98, -10.52, 19.27], [-7.25, -8.61, 19.92], [-5.98, -6.7, 20.58], [-10.46, -11.1, 21.04], [-8.99, -9.06, 21.92], [-4.61, -7.22, 22.44], [-5.78, -11.59, 23.33], [-7.4, -9.59, 23.95], [-6.0, -7.68, 24.32], [-10.23, -11.88, 25.41], [-8.92, -9.89, 25.79], [-4.5, -8.28, 26.03], [-10.86, -10.83, 45.08], [-8.47, -9.58, 45.3], [-8.47, -9.59, 42.56], [-10.86, -10.83, 42.45], [-10.86, -10.83, 39.76], [-8.47, -9.59, 39.76], [-8.47, -9.59, 37.03], [-10.86, -10.83, 37.03], [-10.86, -10.83, 34.3], [-8.47, -9.59, 34.3], [-8.48, -9.57, 31.71], [-10.81, -10.8, 31.54], [-9.75, -7.1, 28.51], [-8.32, -9.86, 28.16], [-0.1, -2.14, 45.08], [-9.66, -0.9, 45.3], [-9.67, -0.91, 42.56], [-0.11, -2.14, 42.45], [-0.11, -2.15, 39.76], [-9.67, -0.9, 39.76], [-9.67, -0.9, 37.03], [-0.11, -2.15, 37.03], [-0.11, -2.15, 34.3], [-9.67, -0.9, 34.3], [-9.67, -0.95, 31.48], [-0.11, -2.17, 31.51], [-10.87, -10.9, 28.89], [-9.69, -0.92, 28.82], [-1.29, -5.86, 45.08], [-10.86, -4.62, 45.3], [-10.86, -4.63, 42.56], [-1.3, -5.87, 42.45], [-1.3, -5.87, 39.76], [-10.86, -4.63, 39.76], [-10.86, -4.63, 37.03], [-1.3, -5.87, 37.03], [-1.3, -5.87, 34.3], [-10.86, -4.63, 34.3], [-10.86, -4.6, 31.71], [-1.22, -5.83, 31.52], [-0.25, -2.02, 28.76], [-10.9, -4.48, 28.03], [-7.27, -12.07, 45.08], [-4.88, -10.82, 45.3], [-4.89, -10.83, 42.56], [-7.28, -12.07, 42.45], [-7.28, -12.07, 39.76], [-4.89, -10.83, 39.76], [-4.89, -10.83, 37.03], [-7.28, -12.07, 37.03], [-7.28, -12.07, 34.3], [-4.89, -10.83, 34.3], [-4.9, -10.83, 31.53], [-7.31, -12.04, 31.58], [-5.96, -8.38, 28.73], [-4.85, -10.86, 28.87], [-8.47, -3.38, 45.08], [-6.08, -2.14, 45.3], [-6.08, -2.15, 42.56], [-8.47, -3.38, 42.45], [-8.47, -3.39, 39.76], [-6.08, -2.15, 39.76], [-6.08, -2.15, 37.03], [-8.47, -3.39, 37.03], [-8.47, -3.39, 34.3], [-6.08, -2.15, 34.3], [-6.08, -2.16, 31.6], [-8.52, -3.44, 31.47], [-7.22, -12.2, 28.95], [-5.98, -2.16, 28.99], [-9.66, -7.1, 45.08], [-7.27, -5.86, 45.3], [-7.28, -5.87, 42.56], [-9.67, -7.11, 42.45], [-9.67, -7.11, 39.76], [-7.28, -5.87, 39.76], [-7.28, -5.87, 37.03], [-9.67, -7.11, 37.03], [-9.67, -7.11, 34.3], [-7.28, -5.87, 34.3], [-7.31, -5.89, 31.44], [-9.68, -7.11, 31.38], [-8.39, -3.3, 28.64], [-7.3, -5.9, 28.74], [-3.68, -0.9, 45.08], [-1.29, -12.06, 45.3], [-1.3, -12.07, 42.56], [-3.69, -0.9, 42.45], [-3.69, -0.9, 39.76], [-1.3, -12.07, 39.76], [-1.3, -12.07, 37.03], [-3.69, -0.9, 37.03], [-3.69, -0.9, 34.3], [-1.3, -12.07, 34.3], [-1.29, -12.06, 31.54], [-3.67, -0.9, 31.64], [-2.52, -9.56, 29.09], [-1.34, -11.98, 28.84], [-4.88, -4.62, 45.08], [-2.49, -3.38, 45.3], [-2.5, -3.39, 42.56], [-4.89, -4.62, 42.45], [-4.89, -4.63, 39.76], [-2.5, -3.39, 39.76], [-2.5, -3.39, 37.03], [-4.89, -4.63, 37.03], [-4.89, -4.63, 34.3], [-2.5, -3.39, 34.3], [-2.5, -3.4, 31.53], [-4.92, -4.66, 31.68], [-3.65, -0.89, 29.01], [-2.57, -3.44, 28.87], [-6.08, -8.35, 45.08], [-3.68, -7.1, 45.3], [-3.69, -7.11, 42.56], [-6.08, -8.35, 42.45], [-6.08, -8.35, 39.76], [-3.69, -7.11, 39.76], [-3.69, -7.11, 37.03], [-6.08, -8.35, 37.03], [-6.08, -8.35, 34.3], [-3.69, -7.11, 34.3], [-3.69, -7.1, 31.6], [-6.15, -8.39, 31.49], [-4.9, -4.67, 29.09], [-3.66, -7.07, 28.99], [-2.49, -9.59, 45.08], [-0.1, -8.34, 45.3], [-0.1, -8.35, 42.56], [-2.5, -9.59, 42.45], [-2.5, -9.59, 39.76], [-0.11, -8.35, 39.76], [-0.11, -8.35, 37.03], [-2.5, -9.59, 37.03], [-2.5, -9.59, 34.3], [-0.11, -8.35, 34.3], [-0.1, -8.33, 31.48], [-2.5, -9.58, 31.68], [-1.33, -5.87, 28.78], [-0.15, -8.39, 28.8]], "relaxed_positions_A": [[-3.23, -4.77, 7.14], [-5.1, -3.29, 6.54], [-3.32, -2.01, 7.92], [-7.33, -5.78, 8.41], [-5.9, -3.82, 8.69], [-1.25, -1.96, 9.47], [-5.98, -0.02, 10.11], [-4.49, -4.43, 10.57], [-2.99, -2.43, 11.41], [-4.7, -0.52, 12.07], [-5.98, -4.81, 12.72], [-1.49, -2.8, 13.57], [-5.98, -0.99, 14.03], [-4.26, -5.28, 14.69], [-2.99, -3.37, 15.34], [-4.48, -1.57, 15.8], [-5.98, -5.76, 16.65], [-7.69, -3.85, 17.31], [-5.98, -1.93, 17.96], [-4.48, -6.12, 18.81], [-2.99, -4.32, 19.27], [-4.26, -2.41, 19.92], [-2.99, -0.5, 20.58], [-7.47, -4.89, 21.04], [-5.9, -2.92, 22.06], [-1.66, -0.9, 22.5], [-2.72, -5.57, 23.28], [-4.16, -3.41, 24.01], [-2.78, -1.47, 24.52], [-7.22, -5.82, 25.14], [-6.34, -3.71, 24.8], [-1.01, -1.87, 26.04], [-0.24, -10.97, 7.14], [-2.11, -9.49, 6.54], [-0.33, -8.21, 7.92], [-4.35, -11.98, 8.41], [-2.91, -10.03, 8.69], [-10.22, -8.16, 9.47], [-2.99, -6.22, 10.11], [-1.5, -10.63, 10.57], [0.0, -8.63, 11.41], [-1.71, -6.72, 12.07], [-2.99, -11.02, 12.72], [-10.46, -9.0, 13.57], [-2.99, -7.2, 14.03], [-1.28, -11.49, 14.69], [0.0, -9.58, 15.34], [-1.49, -7.77, 15.8], [-2.99, -11.96, 16.65], [-4.7, -10.05, 17.31], [-2.99, -8.14, 17.96], [-1.49, -12.33, 18.81], [-11.95, -10.52, 19.27], [-1.28, -8.61, 19.92], [0.0, -6.7, 20.58], [-4.48, -11.1, 21.04], [-2.83, -9.22, 22.05], [-10.76, -7.18, 22.55], [-11.67, -11.65, 23.29], [-1.29, -9.61, 24.16], [-0.02, -7.56, 24.6], [-4.25, -12.21, 25.39], [-3.43, -10.05, 25.02], [-10.04, -7.81, 25.93], [-9.21, -4.77, 7.14], [-11.07, -3.29, 6.54], [-9.3, -2.01, 7.92], [-1.36, -5.78, 8.41], [-11.87, -3.82, 8.69], [-7.23, -1.96, 9.47], [-11.95, -0.02, 10.11], [-10.47, -4.43, 10.57], [-8.96, -2.43, 11.41], [-10.68, -0.52, 12.07], [0.0, -4.81, 12.72], [-7.47, -2.8, 13.57], [0.0, -0.99, 14.03], [-10.24, -5.28, 14.69], [-8.96, -3.37, 15.34], [-10.46, -1.57, 15.8], [0.0, -5.76, 16.65], [-1.71, -3.85, 17.31], [0.0, -1.93, 17.96], [-10.46, -6.12, 18.81], [-8.96, -4.32, 19.27], [-10.24, -2.41, 19.92], [-8.96, -0.5, 20.58], [-1.49, -4.89, 21.04], [-0.01, -2.88, 21.91], [-7.7, -0.97, 22.56], [-8.92, -5.39, 23.19], [-10.4, -3.36, 23.97], [-9.09, -1.4, 24.5], [-1.37, -5.84, 25.52], [-11.85, -3.95, 25.8], [-7.48, -2.13, 26.08], [-6.22, -10.97, 7.14], [-8.08, -9.49, 6.54], [-6.31, -8.21, 7.92], [-10.32, -11.98, 8.41], [-8.88, -10.03, 8.69], [-4.24, -8.16, 9.47], [-8.96, -6.22, 10.11], [-7.48, -10.63, 10.57], [-5.98, -8.63, 11.41], [-7.69, -6.72, 12.07], [-8.96, -11.02, 12.72], [-4.48, -9.0, 13.57], [-8.96, -7.2, 14.03], [-7.25, -11.49, 14.69], [-5.98, -9.58, 15.34], [-7.47, -7.77, 15.8], [-8.96, -11.96, 16.65], [-10.68, -10.05, 17.31], [-8.96, -8.14, 17.96], [-7.47, -12.33, 18.81], [-5.98, -10.52, 19.27], [-7.25, -8.61, 19.92], [-5.98, -6.7, 20.58], [-10.46, -11.1, 21.04], [-8.99, -9.05, 21.93], [-4.61, -7.24, 22.44], [-5.78, -11.62, 23.31], [-7.39, -9.6, 23.96], [-5.99, -7.69, 24.32], [-10.22, -11.89, 25.43], [-8.92, -9.89, 25.79], [-4.5, -8.27, 26.05], [-10.86, -10.83, 45.1], [-8.47, -9.59, 45.32], [-8.48, -9.6, 42.58], [-10.87, -10.83, 42.47], [-10.87, -10.84, 39.78], [-8.48, -9.6, 39.78], [-8.48, -9.6, 37.05], [-10.87, -10.84, 37.05], [-10.87, -10.84, 34.32], [-8.48, -9.6, 34.32], [-8.48, -9.57, 31.71], [-10.81, -10.8, 31.56], [-9.75, -7.11, 28.52], [-8.32, -9.86, 28.17], [-0.1, -2.15, 45.1], [-9.66, -0.9, 45.32], [-9.67, -0.91, 42.58], [-0.11, -2.15, 42.47], [-0.11, -2.15, 39.78], [-9.67, -0.91, 39.78], [-9.67, -0.91, 37.05], [-0.11, -2.15, 37.05], [-0.11, -2.15, 34.32], [-9.67, -0.91, 34.32], [-9.68, -0.95, 31.49], [-0.1, -2.18, 31.53], [-10.87, -10.89, 28.89], [-9.69, -0.92, 28.83], [-1.3, -5.87, 45.1], [-10.86, -4.62, 45.32], [-10.87, -4.63, 42.58], [-1.31, -5.87, 42.47], [-1.31, -5.87, 39.78], [-10.87, -4.63, 39.78], [-10.87, -4.63, 37.05], [-1.31, -5.87, 37.05], [-1.31, -5.87, 34.32], [-10.87, -4.63, 34.32], [-10.85, -4.61, 31.72], [-1.22, -5.83, 31.54], [-0.24, -2.02, 28.76], [-10.9, -4.47, 28.03], [-7.27, -12.07, 45.1], [-4.88, -10.83, 45.32], [-4.89, -10.84, 42.58], [-7.28, -12.08, 42.47], [-7.28, -12.08, 39.78], [-4.89, -10.84, 39.78], [-4.89, -10.84, 37.05], [-7.28, -12.08, 37.05], [-7.28, -12.08, 34.32], [-4.89, -10.84, 34.32], [-4.9, -10.84, 31.54], [-7.31, -12.04, 31.6], [-5.95, -8.37, 28.72], [-4.85, -10.86, 28.88], [-8.47, -3.39, 45.1], [-6.08, -2.14, 45.32], [-6.08, -2.15, 42.58], [-8.48, -3.39, 42.47], [-8.48, -3.39, 39.78], [-6.09, -2.15, 39.78], [-6.09, -2.15, 37.05], [-8.48, -3.39, 37.05], [-8.48, -3.39, 34.32], [-6.09, -2.15, 34.32], [-6.08, -2.16, 31.61], [-8.52, -3.44, 31.49], [-7.22, -12.21, 28.95], [-5.98, -2.16, 29.0], [-9.66, -7.11, 45.1], [-7.27, -5.86, 45.32], [-7.28, -5.88, 42.58], [-9.67, -7.11, 42.47], [-9.67, -7.11, 39.78], [-7.28, -5.87, 39.78], [-7.28, -5.87, 37.05], [-9.67, -7.11, 37.05], [-9.67, -7.11, 34.32], [-7.28, -5.87, 34.32], [-7.31, -5.89, 31.44], [-9.68, -7.11, 31.4], [-8.39, -3.3, 28.62], [-7.3, -5.9, 28.75], [-3.69, -0.91, 45.1], [-1.3, -12.07, 45.32], [-1.3, -12.08, 42.58], [-3.7, -0.91, 42.47], [-3.7, -0.91, 39.78], [-1.31, -12.08, 39.78], [-1.31, -12.08, 37.05], [-3.7, -0.91, 37.05], [-3.7, -0.91, 34.32], [-1.31, -12.08, 34.32], [-1.29, -12.06, 31.54], [-3.67, -0.9, 31.66], [-2.52, -9.56, 29.1], [-1.34, -11.98, 28.85], [-4.88, -4.63, 45.1], [-2.49, -3.38, 45.32], [-2.5, -3.39, 42.58], [-4.89, -4.63, 42.47], [-4.89, -4.63, 39.78], [-2.5, -3.39, 39.78], [-2.5, -3.39, 37.05], [-4.89, -4.63, 37.05], [-4.89, -4.63, 34.32], [-2.5, -3.39, 34.32], [-2.51, -3.41, 31.53], [-4.92, -4.66, 31.7], [-3.65, -0.9, 29.02], [-2.57, -3.44, 28.88], [-6.08, -8.35, 45.1], [-3.69, -7.11, 45.32], [-3.69, -7.12, 42.58], [-6.09, -8.35, 42.47], [-6.09, -8.36, 39.78], [-3.7, -7.11, 39.78], [-3.7, -7.11, 37.05], [-6.09, -8.36, 37.05], [-6.09, -8.36, 34.32], [-3.7, -7.11, 34.32], [-3.69, -7.1, 31.61], [-6.15, -8.38, 31.51], [-4.9, -4.67, 29.09], [-3.66, -7.07, 29.01], [-2.49, -9.59, 45.1], [-0.1, -8.35, 45.32], [-0.11, -8.36, 42.58], [-2.5, -9.59, 42.47], [-2.5, -9.6, 39.78], [-0.11, -8.36, 39.78], [-0.11, -8.36, 37.05], [-2.5, -9.6, 37.05], [-2.5, -9.6, 34.32], [-0.11, -8.36, 34.32], [-0.11, -8.34, 31.49], [-2.5, -9.58, 31.7], [-1.33, -5.87, 28.78], [-0.15, -8.39, 28.82]], "largest_force_eV_per_A": 0.025}, "run_times": ["structure search with the learned potential PET-MAD and D3 (268 atoms): 621 s on 16 vCPUs (AMD EPYC).", "r²SCAN+rVV10 potentials and edges of a bulk crystal in our DFT code, 2 runs (2 to 8 atoms): 5 to 6 s each on 16 vCPUs (AMD EPYC).", "HSE06 band edges of a bulk crystal in our DFT code, 2 runs (2 to 8 atoms): 6 to 9 s each on 16 vCPUs (AMD EPYC).", "r²SCAN+rVV10 relaxation of a slab in our DFT code, 5 runs (128 to 268 atoms): 75 to 1,351 s each on 16 vCPUs (AMD EPYC, Intel Xeon).", "r²SCAN+rVV10 single point of a slab in our DFT code, 5 runs (128 to 268 atoms): 69 to 755 s each on 16 vCPUs (AMD EPYC, Intel Xeon)."]}